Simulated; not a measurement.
{"formula": "Sc4CoRh3", "space_group": "P4/mmm", "property": "Bader charges", "method": {"name": "r²SCAN, with Bader's analysis of the density", "program": "our DFT code", "known_error": "In our tests on over 100 crystals, our DFT code's and VASP's mean charges of an element differed by 0.01 e in the median, and by about 0.3 e at most, in perchlorates, where our DFT code's match a calculation with all the electrons."}, "notes": ["Sites are numbered by element in the order of the structure's list, and are given only where an element's atoms differ by 0.05 e or more.", "A Bader charge is not an oxidation state: in a salt it's usually smaller, and in an alloy it also counts how the atoms share the space.", "Our own script averages the atoms' charges, and gives any maximum of the density on a bond between two like atoms of a non-metal or metalloid to those atoms.", "Electrons between the atoms, as in an electride, count as an atom's unless the density has a maximum there.", "The remaining notes are on the crystal's structure and ground state.", "r²SCAN can give a metal moments that are too large, or that the real one lacks, and can choose the wrong order."], "caution": "The crystal's structure or ground state is in some doubt; see the notes after the results.", "values": {"mean_charges_e": {"Sc": 1.54, "Co": -1.39, "Rh": -1.59}, "charges_of_unlike_sites_e": {"Sc1": 1.5, "Sc2": 1.57}, "mean_basin_volumes_Å3": {"Sc": 10.2, "Co": 20.2, "Rh": 23.0}}, "structure": {"cell": {"a": 3.192, "c": 12.792}, "sites": [["Sc", "2g", 0, 0, 0.1203], ["Sc", "2g", 0, 0, 0.3734], ["Co", "1c", 0.5, 0.5, 0], ["Rh", "1d", 0.5, 0.5, 0.5], ["Rh", "2h", 0.5, 0.5, 0.2483]], "relaxed_in": "r²SCAN", "starting_structure": "a guess, made by putting other elements into another crystal's structure, and relaxing or resizing it with learned potentials"}, "ground_state": {"method": "r²SCAN", "program": "our DFT code", "energy_above_hull_meV_per_atom": 0, "magnetic_order": "ferromagnetic", "kind_of_order_is_decided_in_this_method": false}, "notes_on_the_results": {"notes": ["The remaining notes are on the crystal's structure and ground state.", "The magnetic order is undecided, since the lowest states are too close to rank with confidence."]}, "run_times": {"this_property": ["Our DFT code, r²SCAN single point with Bader charges (8 atoms, 968 k-points, spin-polarised): 28 s on 16 vCPUs (AMD EPYC)."]}}